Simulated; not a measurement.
{"material": "F-43m SiC(110) on I-43d Bi₄Ge₃O₁₂(110)", "family": "junctions of semiconductors and insulators", "design": {"substrate": "Bi4Ge3O12", "film": "SiC", "fit": 1}, "method": "One abrupt interface between two stoichiometric slabs in vacuum, at 0 K, with the film strained to the substrate. Indices are on the axes of each space group's standard setting. Each crystal was relaxed beforehand in r²SCAN+rVV10 in VASP. The learned potential PET-MAD ranked its faces and endings, and with D3 chose the arrangement, and but for magnetic metals and some other magnets set the film's thinning and inner displacements and each slab's far face, which DFT holds as they are. r²SCAN+rVV10 in our DFT code (PAW, 480 eV, dipole correction) relaxed up to 6 Å on each side of the interface, and the same atoms of each slab alone, for up to three pairs of endings. The values are those of the pair with the highest work of separation less the cost of its two cuts, which is the potential's less what the bare slabs gain in DFT. Band edges are those of the unstrained bulk crystals in HSE06, plus any spin–orbit shift from r²SCAN in VASP, lined up by the atoms' potentials in each slab's middle, and followed to the interface along any field there.", "check_against_measurements": {"summary": "The valence offsets were compared with published measurements on 103 pairs, whatever face was measured, and the conduction offsets on 40, many of them derived from measured gaps. They were 0.91 and 0.93 eV off (root mean square). Half of the valence offsets were within 0.38 eV, but 19 missed by over 1 eV, and the worst by 3.9 eV. Sorted afterwards, those with a face that is said to be made neutral by a partly filled plane, or with a warning of a field, did no better than predicting no change, and those with a gap of over 6 eV were about 1.2 eV off. The work and the dipole are unchecked. About a fifth of the library was added after this comparison: most of its magnets, ordered alloys and semimetals, every crystal of over 24 atoms, and those with Pr, Nd or a noble gas.", "properties": {"valence offset": {"bar": "missed, with a mean error in a change of 0.92 eV, against a bar of 0.35 and 1.76 for predicting no change", "least_change_taken_as_resolved": "0.95 eV"}, "conduction offset": {"bar": "missed, with a mean error in a change of 0.70 eV, against a bar of 0.35 and 1.42 for predicting no change", "least_change_taken_as_resolved": "0.95 eV"}}}, "warnings": ["Only those faces of Bi₄Ge₃O₁₂ that have small cells were tried, so it may have one of lower energy.", "Nothing tests how far the two crystals would react in time, or whether this interface could be grown. Other faces, endings or oxygen contents can give very different values."], "caution": "Some of these results are doubtful; see the notes after them.", "substrate": {"formula": "Bi4Ge3O12", "space_group": "I-43d", "lattice_lengths_A": [10.468, 10.468, 10.468], "face": "(110)", "cells_in_the_ending": 1, "outer_planes_before_relaxing": "Bi, O₂ at 0.5 Å, GeO₂ at 1.1 Å, BiO at 1.3 Å (the cut goes through a plane of Bi₂, and leaves it partly filled, with Bi)", "on_the_relaxed_bare_face": "each element's outermost atom lies at a depth of 0.0 Å for O, 0.6 Å for Bi and 1.1 Å for Ge", "r2scan_rvv10_gap_without_spin_orbit_coupling_eV": 4.15, "spin_orbit_coupling_included": true, "bare_ionisation_energy_eV": 6.86}, "film": {"formula": "SiC", "space_group": "F-43m", "lattice_lengths_A": [4.35, 4.35, 4.35], "face": "(110)", "cells_in_the_ending": 1, "outer_planes_before_relaxing": "SiC, SiC at 1.5 Å", "on_the_relaxed_bare_face": "each element's outermost atom lies at a depth of 0.0 Å for C and 0.2 Å for Si", "note": "The lattice lengths are the unstrained crystal's, and the bare levels the strained film's.", "r2scan_rvv10_gap_without_spin_orbit_coupling_eV": 1.68, "spin_orbit_coupling_included": false, "bare_ionisation_energy_eV": 6.58}, "fit": "6 cells of SiC(110) on 1 of Bi₄Ge₃O₁₂(110), with [1-14] along [1-1-1], in 77.5 Å² and 239 atoms; the film is strained by −1.8% and −1.8% in the plane and +0.7% along its normal", "values": {"valence_offset_eV": 1.67, "work_of_separation_J_per_m2": 2.37, "shortest_distance_across_A": 1.62, "interface_dipole_eV": 1.39, "alignment": "straddling (type I), with the lower conduction edge in SiC and the higher valence edge in SiC"}, "standard_errors": {}, "definitions": {"valence_offset_eV": "The film's valence edge less the substrate's.", "work_of_separation_J_per_m2": "The energy to part the interface into two relaxed slabs, with the film still strained.", "shortest_distance_across_A": "The shortest distance between an atom of the substrate and one of the film.", "interface_dipole_eV": "How far joining raises the film's levels against the substrate's, from where a common vacuum level puts them."}, "search": ["the learned potential PET-MAD, with D3's dispersion, relaxed 64 placings of 2 pairs of endings, and has a work of separation of 2.43 J/m² for this one", "Bi₄Ge₃O₁₂ ends, before relaxing and in one cell of its face, in Bi, O₂ at 0.5 Å, GeO₂ at 1.1 Å, BiO at 1.3 Å (the cut goes through a plane of Bi₂, and leaves it partly filled, with Bi)", "SiC ends, before relaxing and in one cell of its face, in SiC, SiC at 1.5 Å"], "bonding": "shortest distance across 1.62 Å (Si–O, the film's atom first); contacts within 1.17 times their covalent radii and 0.7 Å of both atoms' shortest: Si–O 5.2 per nm² at 1.62–1.70 Å, C–Ge 1.3 per nm² at 2.02 Å, C–Bi 2.6 per nm² at 2.35 Å, Si–Bi 1.3 per nm² at 2.98 Å", "structure": {"cell_A": [[9.066, 0.0, 0.0], [-3.022, 8.547, 0.0], [0.0, 0.0, 50.4]], "symbols": "Bi O O Ge O O Bi O O Ge O O Bi O O Ge O O Bi Bi O O Ge O O Bi O O Ge O O Bi O O Ge O O Bi Bi O O Ge O O Bi O O Ge O O Bi O O Ge O O Bi Bi O O Ge O O Bi O O Ge O O Bi O O Ge O O Bi Bi O O Ge O O Bi O O Ge O O Bi O O Ge O O Bi Si C Si C Si C Si C Si C Si C Si C Si C Si C Si C Si C Si C Si C Si C Si C Si C Si C Si C Si C Si C Si C Si C Si C Si C Si C Si C Si C Si C Si C Si C Si C Si C Si C Si C Si C Si C Si C Si C Si C Si C Si C Si C Si C Si C Si C Si C Si C Si C Si C Si C Si C Si C Si C Si C Si C Si C Si C Si C Si C Si C Si C Si C Si C Si C Si C Si C Si C Si C Si C Si C Si C Si C", "substrate_atoms": 95, "positions_from_the_learned_potential_A": [[5.07, 5.19, 7.13], [3.77, 3.57, 7.33], [-1.29, 8.08, 7.11], [-0.75, 3.34, 8.06], [-0.35, 1.88, 7.35], [6.66, 3.8, 8.09], [0.61, 7.35, 7.74], [4.49, 0.72, 8.01], [3.97, 7.1, 7.62], [3.78, 2.24, 8.47], [0.28, 4.64, 8.45], [2.1, 2.04, 8.97], [0.72, 0.43, 8.66], [4.86, 5.43, 9.25], [2.05, 6.43, 9.61], [3.72, 6.84, 9.34], [-0.5, 7.62, 9.59], [4.61, 2.66, 9.99], [6.15, 4.17, 10.5], [1.54, 4.26, 10.25], [-0.16, 2.74, 10.5], [4.17, 7.86, 10.68], [-0.71, 6.9, 11.17], [6.66, 6.5, 11.36], [0.08, 5.37, 11.45], [5.02, 0.71, 11.44], [6.56, 2.21, 11.84], [4.6, 4.8, 11.87], [-0.76, 2.14, 12.06], [-0.09, 8.08, 12.3], [-0.09, 0.56, 12.46], [5.04, 7.13, 12.67], [2.07, 4.04, 12.7], [3.97, 2.0, 12.87], [3.78, 3.74, 12.98], [2.93, 8.45, 13.27], [-0.56, 3.11, 13.51], [0.51, 4.98, 13.91], [2.02, 0.7, 13.91], [-2.07, 7.38, 14.31], [4.44, 4.18, 14.55], [2.27, 8.01, 14.83], [2.46, 6.27, 14.95], [0.56, 8.31, 15.12], [6.55, 2.85, 15.15], [-1.61, 4.83, 15.36], [1.42, 3.81, 15.52], [-2.27, 6.41, 15.76], [6.14, 0.47, 16.0], [5.09, 6.51, 16.16], [3.53, 4.99, 16.37], [1.6, 1.16, 16.4], [8.11, 2.28, 16.57], [0.76, 2.67, 16.68], [5.48, 3.44, 16.97], [-1.42, 6.92, 17.21], [3.01, 0.0, 17.61], [7.55, 0.0, 17.61], [3.12, 6.92, 18.01], [0.95, 3.44, 18.25], [5.29, 2.67, 18.53], [3.58, 2.28, 18.65], [6.14, 1.16, 18.82], [-1.0, 4.99, 18.85], [0.56, 6.51, 19.06], [1.6, 0.47, 19.22], [2.26, 6.43, 19.49], [5.92, 3.68, 19.83], [2.97, 4.84, 19.84], [2.0, 2.91, 20.01], [5.04, 8.35, 20.09], [6.73, 6.3, 19.98], [-2.32, 8.03, 20.35], [0.08, 4.42, 20.63], [2.53, 7.34, 20.95], [6.52, 0.68, 21.28], [5.15, 5.24, 21.21], [5.11, 2.74, 23.18], [-2.01, 7.99, 22.05], [-0.67, 3.84, 22.09], [-0.53, 2.09, 21.86], [6.84, 4.57, 22.35], [0.41, 6.32, 24.06], [4.33, 0.21, 24.64], [4.42, 8.51, 23.23], [3.81, 1.77, 23.83], [0.21, 4.22, 23.52], [2.65, 1.49, 22.6], [0.65, 1.01, 23.4], [4.62, 5.69, 23.53], [2.17, 5.66, 24.87], [4.52, 7.23, 24.41], [6.28, 7.17, 24.85], [3.07, 2.72, 25.08], [5.94, 4.15, 24.63], [1.69, 3.83, 43.04], [1.98, 5.53, 43.29], [2.99, 5.89, 41.79], [0.47, 3.4, 41.74], [1.49, 3.76, 40.17], [2.0, 5.55, 40.2], [2.99, 5.9, 38.65], [0.49, 3.41, 38.64], [1.49, 3.76, 37.1], [2.0, 5.55, 37.1], [3.0, 5.9, 35.55], [0.49, 3.41, 35.55], [1.49, 3.76, 34.0], [2.0, 5.55, 34.0], [3.0, 5.9, 32.45], [0.49, 3.41, 32.45], [1.49, 3.76, 30.92], [2.0, 5.55, 30.91], [2.99, 5.9, 29.36], [0.48, 3.41, 29.4], [1.48, 3.77, 27.84], [2.0, 5.54, 27.81], [2.98, 5.85, 26.26], [0.44, 3.39, 26.37], [6.73, 2.4, 43.04], [7.02, 4.11, 43.29], [-1.03, 4.47, 41.79], [5.5, 1.97, 41.74], [6.53, 2.34, 40.17], [7.04, 4.12, 40.2], [-1.03, 4.47, 38.65], [5.52, 1.98, 38.64], [6.52, 2.34, 37.1], [7.04, 4.12, 37.1], [-1.03, 4.47, 35.55], [5.53, 1.98, 35.55], [6.52, 2.34, 34.0], [7.04, 4.12, 34.0], [-1.03, 4.47, 32.45], [5.53, 1.98, 32.45], [6.52, 2.34, 30.91], [7.03, 4.12, 30.92], [-1.02, 4.49, 29.39], [5.53, 1.99, 29.37], [6.5, 2.35, 27.79], [7.0, 4.14, 27.86], [-0.89, 4.5, 26.5], [5.53, 2.09, 26.29], [2.7, 0.98, 43.04], [2.99, 2.69, 43.29], [4.0, 3.05, 41.79], [1.48, 0.55, 41.74], [2.5, 0.91, 40.17], [3.01, 2.7, 40.2], [4.0, 3.05, 38.65], [1.49, 0.56, 38.64], [2.49, 0.91, 37.1], [3.01, 2.7, 37.1], [4.0, 3.05, 35.55], [1.5, 0.56, 35.55], [2.49, 0.91, 34.0], [3.01, 2.7, 34.0], [4.0, 3.05, 32.45], [1.5, 0.56, 32.45], [2.5, 0.91, 30.91], [3.0, 2.69, 30.93], [4.0, 3.04, 29.4], [1.51, 0.55, 29.37], [2.52, 0.89, 27.79], [2.96, 2.68, 27.91], [3.96, 3.02, 26.43], [1.49, 0.54, 26.33], [4.72, 8.1, 43.04], [8.03, 1.26, 43.29], [-0.03, 1.62, 41.79], [3.49, 7.67, 41.74], [4.51, 8.03, 40.17], [8.05, 1.27, 40.2], [-0.03, 1.62, 38.65], [3.51, 7.68, 38.64], [4.51, 8.03, 37.1], [8.04, 1.27, 37.1], [-0.02, 1.62, 35.55], [3.51, 7.68, 35.55], [4.51, 8.03, 34.0], [8.04, 1.27, 34.0], [-0.02, 1.62, 32.45], [3.51, 7.68, 32.45], [4.5, 8.03, 30.89], [8.04, 1.26, 30.92], [-0.02, 1.62, 29.4], [3.52, 7.67, 29.32], [4.52, 8.01, 27.75], [8.0, 1.25, 27.84], [0.21, 1.69, 26.61], [3.55, 7.63, 26.14], [0.69, 6.68, 43.04], [0.98, 8.38, 43.29], [5.01, 0.2, 41.79], [-0.54, 6.25, 41.74], [0.48, 6.61, 40.17], [1.0, 8.39, 40.2], [5.01, 0.2, 38.65], [-0.52, 6.26, 38.64], [0.48, 6.61, 37.1], [0.99, 8.39, 37.1], [5.01, 0.2, 35.55], [-0.52, 6.26, 35.55], [0.48, 6.61, 34.0], [0.99, 8.39, 34.0], [5.01, 0.2, 32.45], [-0.52, 6.26, 32.45], [0.48, 6.62, 30.9], [1.01, 8.4, 30.88], [5.03, 0.2, 29.31], [-0.5, 6.28, 29.33], [0.52, 6.64, 27.76], [1.06, 8.41, 27.7], [5.15, 0.33, 26.11], [-0.54, 6.25, 26.21], [5.72, 5.25, 43.04], [6.01, 6.96, 43.29], [-2.04, 7.32, 41.79], [4.5, 4.82, 41.74], [5.52, 5.19, 40.17], [6.03, 6.97, 40.2], [-2.04, 7.32, 38.65], [4.52, 4.83, 38.64], [5.52, 5.19, 37.1], [6.03, 6.97, 37.1], [-2.04, 7.32, 35.55], [4.52, 4.83, 35.55], [5.52, 5.19, 34.0], [6.03, 6.97, 34.0], [-2.04, 7.32, 32.45], [4.52, 4.83, 32.45], [5.51, 5.19, 30.91], [6.03, 6.97, 30.9], [-2.04, 7.32, 29.35], [4.51, 4.83, 29.39], [5.48, 5.19, 27.83], [6.03, 6.95, 27.8], [-2.0, 7.38, 26.29], [4.46, 4.78, 26.35]], "relaxed_positions_A": [[5.07, 5.19, 7.13], [3.77, 3.57, 7.33], [-1.29, 8.08, 7.11], [-0.75, 3.34, 8.06], [-0.35, 1.88, 7.35], [6.66, 3.8, 8.09], [0.61, 7.35, 7.74], [4.49, 0.72, 8.01], [3.97, 7.1, 7.62], [3.78, 2.24, 8.47], [0.28, 4.64, 8.45], [2.1, 2.04, 8.97], [0.72, 0.43, 8.66], [4.86, 5.43, 9.25], [2.05, 6.43, 9.61], [3.72, 6.84, 9.34], [-0.5, 7.62, 9.59], [4.61, 2.66, 9.99], [6.15, 4.17, 10.5], [1.54, 4.26, 10.25], [-0.16, 2.74, 10.5], [4.17, 7.86, 10.68], [-0.71, 6.9, 11.17], [6.66, 6.5, 11.36], [0.08, 5.37, 11.45], [5.02, 0.71, 11.44], [6.56, 2.21, 11.84], [4.6, 4.8, 11.87], [-0.76, 2.14, 12.06], [-0.09, 8.08, 12.3], [-0.09, 0.56, 12.46], [5.04, 7.13, 12.67], [2.07, 4.04, 12.7], [3.97, 2.0, 12.87], [3.78, 3.74, 12.98], [2.93, 8.45, 13.27], [-0.56, 3.11, 13.51], [0.51, 4.98, 13.91], [2.02, 0.7, 13.91], [-2.07, 7.38, 14.31], [4.44, 4.18, 14.55], [2.27, 8.01, 14.83], [2.46, 6.27, 14.95], [0.56, 8.31, 15.12], [6.55, 2.85, 15.15], [-1.61, 4.83, 15.36], [1.42, 3.81, 15.52], [-2.27, 6.41, 15.76], [6.14, 0.47, 16.0], [5.09, 6.51, 16.16], [3.53, 4.99, 16.37], [1.6, 1.16, 16.4], [8.11, 2.28, 16.57], [0.76, 2.67, 16.68], [5.48, 3.44, 16.97], [-1.42, 6.92, 17.21], [3.01, 0.0, 17.61], [7.55, 0.0, 17.61], [3.12, 6.92, 18.01], [0.95, 3.44, 18.25], [5.29, 2.67, 18.53], [3.58, 2.28, 18.65], [6.14, 1.16, 18.82], [-1.0, 4.99, 18.85], [0.56, 6.51, 19.06], [1.6, 0.47, 19.22], [2.27, 6.43, 19.5], [5.92, 3.69, 19.81], [2.97, 4.83, 19.81], [2.01, 2.92, 20.02], [5.04, 8.35, 20.09], [6.74, 6.31, 19.96], [-2.31, 8.03, 20.36], [0.09, 4.42, 20.61], [2.56, 7.33, 20.96], [6.54, 0.68, 21.31], [5.17, 5.26, 21.21], [5.14, 2.73, 23.15], [-2.01, 7.98, 22.05], [-0.66, 3.82, 22.06], [-0.54, 2.07, 21.82], [6.86, 4.6, 22.31], [0.38, 6.28, 24.05], [4.35, 0.19, 24.59], [4.41, 8.51, 23.22], [3.84, 1.76, 23.8], [0.23, 4.18, 23.5], [2.66, 1.48, 22.57], [0.68, 1.02, 23.41], [4.63, 5.68, 23.5], [2.18, 5.68, 24.82], [4.51, 7.22, 24.41], [6.27, 7.18, 24.83], [3.08, 2.71, 25.04], [5.95, 4.15, 24.62], [1.68, 3.82, 43.04], [1.97, 5.53, 43.29], [2.98, 5.89, 41.78], [0.46, 3.39, 41.74], [1.48, 3.75, 40.17], [1.99, 5.54, 40.2], [2.98, 5.89, 38.65], [0.48, 3.4, 38.64], [1.48, 3.75, 37.1], [1.99, 5.54, 37.1], [2.99, 5.89, 35.55], [0.48, 3.4, 35.55], [1.48, 3.75, 34.0], [1.99, 5.54, 34.0], [2.99, 5.89, 32.45], [0.48, 3.4, 32.45], [1.48, 3.75, 30.92], [1.99, 5.54, 30.9], [2.98, 5.89, 29.35], [0.48, 3.4, 29.38], [1.48, 3.75, 27.82], [1.99, 5.53, 27.79], [2.97, 5.84, 26.24], [0.46, 3.38, 26.34], [6.72, 2.4, 43.04], [7.01, 4.1, 43.29], [-1.04, 4.46, 41.78], [5.49, 1.97, 41.74], [6.52, 2.33, 40.17], [7.03, 4.11, 40.2], [-1.05, 4.46, 38.65], [5.51, 1.97, 38.64], [6.51, 2.33, 37.1], [7.03, 4.11, 37.1], [-1.04, 4.46, 35.55], [5.52, 1.98, 35.55], [6.51, 2.33, 34.0], [7.03, 4.11, 34.0], [-1.04, 4.46, 32.45], [5.52, 1.98, 32.45], [6.51, 2.32, 30.9], [7.02, 4.11, 30.91], [-1.03, 4.48, 29.39], [5.51, 1.98, 29.36], [6.49, 2.33, 27.79], [6.99, 4.12, 27.84], [-0.87, 4.49, 26.54], [5.52, 2.07, 26.27], [2.69, 0.97, 43.04], [2.98, 2.68, 43.29], [3.99, 3.04, 41.78], [1.47, 0.54, 41.74], [2.49, 0.9, 40.17], [3.0, 2.69, 40.2], [3.99, 3.04, 38.65], [1.48, 0.55, 38.64], [2.48, 0.9, 37.1], [3.0, 2.69, 37.1], [3.99, 3.04, 35.55], [1.49, 0.55, 35.55], [2.48, 0.9, 34.0], [3.0, 2.69, 34.0], [3.99, 3.04, 32.45], [1.49, 0.55, 32.45], [2.49, 0.9, 30.9], [2.99, 2.68, 30.93], [3.99, 3.03, 29.39], [1.5, 0.54, 29.36], [2.51, 0.89, 27.77], [2.96, 2.67, 27.89], [3.95, 3.01, 26.4], [1.47, 0.54, 26.3], [4.71, 8.09, 43.04], [8.02, 1.25, 43.29], [-0.04, 1.61, 41.78], [3.48, 7.66, 41.74], [4.5, 8.03, 40.17], [8.04, 1.26, 40.2], [-0.04, 1.62, 38.65], [3.5, 7.67, 38.64], [4.5, 8.03, 37.1], [8.03, 1.26, 37.1], [-0.03, 1.62, 35.55], [3.5, 7.67, 35.55], [4.5, 8.03, 34.0], [8.03, 1.26, 34.0], [-0.03, 1.62, 32.45], [3.5, 7.67, 32.45], [4.49, 8.02, 30.89], [8.03, 1.26, 30.91], [-0.02, 1.61, 29.39], [3.5, 7.66, 29.31], [4.51, 8.0, 27.74], [7.99, 1.24, 27.83], [0.18, 1.68, 26.6], [3.54, 7.62, 26.13], [0.68, 6.67, 43.04], [0.96, 8.38, 43.29], [5.0, 0.19, 41.78], [-0.55, 6.24, 41.74], [0.47, 6.6, 40.17], [0.99, 8.39, 40.2], [5.0, 0.19, 38.65], [-0.53, 6.25, 38.64], [0.47, 6.6, 37.1], [0.98, 8.39, 37.1], [5.0, 0.19, 35.55], [-0.53, 6.25, 35.55], [0.47, 6.6, 34.0], [0.98, 8.39, 34.0], [5.0, 0.19, 32.45], [-0.53, 6.25, 32.45], [0.47, 6.61, 30.89], [0.99, 8.39, 30.88], [5.01, 0.19, 29.3], [-0.51, 6.26, 29.32], [0.5, 6.63, 27.75], [1.04, 8.4, 27.67], [5.14, 0.31, 26.09], [-0.56, 6.23, 26.2], [5.71, 5.24, 43.04], [6.0, 6.95, 43.29], [-2.05, 7.31, 41.78], [4.49, 4.81, 41.74], [5.51, 5.18, 40.17], [6.02, 6.96, 40.2], [-2.05, 7.31, 38.65], [4.5, 4.82, 38.64], [5.51, 5.18, 37.1], [6.02, 6.96, 37.1], [-2.05, 7.31, 35.55], [4.51, 4.82, 35.55], [5.51, 5.18, 34.0], [6.02, 6.96, 34.0], [-2.05, 7.31, 32.45], [4.51, 4.82, 32.45], [5.5, 5.18, 30.91], [6.02, 6.96, 30.9], [-2.05, 7.31, 29.34], [4.49, 4.82, 29.38], [5.47, 5.18, 27.82], [6.02, 6.94, 27.79], [-2.02, 7.37, 26.29], [4.45, 4.77, 26.33]], "largest_force_eV_per_A": 0.027}, "notes_on_the_results": {"known_limit": "Our DFT code often warns that a k-mesh, which is shifted off Γ, lacks the crystal's symmetry. For 107 bulk crystals with that warning, the HSE06 gaps were within 0.1 eV of VASP's. Its effect on the slabs is untested. ", "warnings": ["Bi₄Ge₃O₁₂'s bare levels, and so the dipole, are those of its partly filled plane, and may be far from a real surface's. So may the line-up, where the crystals hardly bond.", "Alone, the slab of SiC has states deep in its gap, as a face that isn't fully reconstructed does. Its bare levels, the dipole and the work may therefore be far from a real surface's, and so may the line-up where the crystals hardly bond.", "The joined cell has rearranged, moving an atom of O in Bi₄Ge₃O₁₂ by 2.3 Å, and another search could end elsewhere.", "The crystals have begun to react or mix, and the values include that. These atoms have lost at least half of their shortest bonds to their own crystal, and are bonded to the other: 1 O of Bi₄Ge₃O₁₂ (from Ge to Si).", "Alone, the slab of Bi₄Ge₃O₁₂ has rearranged, moving an atom of O by 3.4 Å. Its bare levels are that slab's, and the work is measured against it."]}, "run_times": ["structure search with the learned potential PET-MAD and D3 (239 atoms): 1,051 s on 16 vCPUs (AMD EPYC).", "r²SCAN+rVV10 potentials and edges of a bulk crystal in our DFT code, 2 runs (2 to 38 atoms): 6 to 28 s each on 16 vCPUs (AMD EPYC, Intel Xeon).", "HSE06 band edges of a bulk crystal in our DFT code (38 atoms): 45 s on 60 vCPUs (AMD EPYC).", "HSE06 band edges of a bulk crystal in our DFT code (2 atoms): 8 s on 16 vCPUs (Intel Xeon).", "r²SCAN+rVV10 relaxation of a slab in our DFT code, 5 runs (95 to 239 atoms): 66 to 612 s each on 16 vCPUs (AMD EPYC).", "r²SCAN+rVV10 single point of a slab in our DFT code, 2 runs (239 atoms): 172 to 272 s each on 60 vCPUs (AMD EPYC).", "r²SCAN+rVV10 single point of a slab in our DFT code, 3 runs (95 to 144 atoms): 70 to 87 s each on 16 vCPUs (AMD EPYC)."]}